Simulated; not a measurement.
{"material": "P-6m2 WN(10-10) on P-31m BaSb₂O₆(11-20)", "family": "metals on semiconductors and insulators", "design": {"substrate": "BaSb2O6", "film": "WN", "fit": 1}, "method": "One abrupt interface between two stoichiometric slabs in vacuum, at 0 K, with the film strained to the substrate. Indices are on the axes of each space group's standard setting. Each crystal was relaxed beforehand in r²SCAN+rVV10 in VASP. The learned potential PET-MAD ranked its faces and endings, and with D3 chose the arrangement, and but for magnetic metals and some other magnets set the film's thinning and inner displacements and each slab's far face, which DFT holds as they are. r²SCAN+rVV10 in our DFT code (PAW, 480 eV, dipole correction) relaxed up to 6 Å on each side of the interface, and the same atoms of each slab alone, for up to three pairs of endings. The values are those of the pair with the highest work of separation less the cost of its two cuts, which is the potential's less what the bare slabs gain in DFT. Band edges are those of the unstrained bulk crystals in HSE06, plus any spin–orbit shift from r²SCAN in VASP, lined up by the atoms' potentials in each slab's middle, and followed to the interface along any field there.", "check_against_measurements": {"summary": "The barriers were compared with published measurements on 249 pairs, whatever face was measured and with a pair's two barriers related by its measured gap, and were 0.45 eV off for electrons and 0.53 for holes (root mean square), with the largest misses on wide gaps. Their differences between two substrates under one metal beat predicting none, though for electrons only narrowly without the gaps of over 5 eV, but those between two metals on one substrate didn't: they were 0.44 eV off against 0.38, though 70% of those measured at 0.2 eV or more had the right sign. The works were compared with those of 62 pairs, mostly from liquid drops on ceramics or glass and then raised by 28% (the median by which the solid metals' calculated surface energies exceed their liquids' measured surface tensions), and were 0.76 J/m² too high on average, most of all on nitrides, SiC and diamond, and their differences were worse than predicting none (1.04 against 0.54 J/m²). The dipole is unchecked. Where two metals' barriers were calculated to differ by 0.65 eV or more, the measured difference was typically a third of that, so a ranking of metals is the calculation's, and may not hold in real contacts. The 25 electron barriers that were calculated at 0.6 eV or less, with 1.5 eV or more for holes, were 0.5 eV too low on average. About a fifth of the library was added after this comparison: most of its magnets, ordered alloys and semimetals, every crystal of over 24 atoms, and those with Pr, Nd or a noble gas. Eleven electron barriers with those metals, seven of them Cr's, were then 0.77 eV off, or 0.43 without Cr on BN, which was 2.2 eV too low. Three more were stopped unfinished.", "properties": {"electron barrier": {"bar": "missed, with an error in a change of substrate of 0.63 eV, against a bar of 0.40 and 1.31 for predicting no change", "least_change_taken_as_resolved": "0.65 eV"}, "hole barrier": {"bar": "missed, with an error in a change of substrate of 0.80 eV, against a bar of 0.40 and 1.71 for predicting no change", "least_change_taken_as_resolved": "0.8 eV"}}, "failed": {"a barrier's change between two metals on one substrate": "an error of 0.44 eV, against a bar of 0.40 and 0.38 for predicting no change", "work of separation": "an error in a change of 1.04 J/m², against a bar of 0.45 and 0.54 for predicting no change"}}, "known_limit": "Against measurements of liquid metals on crystals with a gap, this method's works of separation did worse than predicting no change. They are those of ideal, clean faces, and can be many times the measured ones, above all on diamond, SiC and nitrides.", "warnings": ["Nothing tests how far the two crystals would react in time, or whether this interface could be grown. Other faces, endings or oxygen contents can give very different values."], "caution": "Some of these results are doubtful; see the notes after them.", "substrate": {"formula": "BaSb2O6", "space_group": "P-31m", "lattice_lengths_A": [5.313, 5.313, 5.758], "face": "(11-20)", "cells_in_the_ending": 1, "outer_planes_before_relaxing": "O₂, O at 0.4 Å, BaSb₂ at 1.0 Å, O at 1.6 Å", "on_the_relaxed_bare_face": "each element's outermost atom lies at a depth of 0.0 Å for O, 1.0 Å for Ba and 1.1 Å for Sb", "hse06_gap_eV": 4.87, "r2scan_rvv10_gap_without_spin_orbit_coupling_eV": 3.77, "spin_orbit_coupling_included": true, "bare_ionisation_energy_eV": 8.59, "bare_electron_affinity_eV": 3.73}, "film": {"formula": "WN", "space_group": "P-6m2", "lattice_lengths_A": [2.845, 2.845, 2.888], "face": "(10-10)", "cells_in_the_ending": 1, "outer_planes_before_relaxing": "N, W at 0.8 Å, N at 2.5 Å", "on_the_relaxed_bare_face": "each element's outermost atom lies at a depth of 0.0 Å for N and 0.7 Å for W", "note": "The lattice lengths are the unstrained crystal's, and the bare levels the strained film's.", "bare_work_function_eV": 5.23}, "fit": "13 cells of WN(10-10) on 2 of BaSb₂O₆(11-20), with [1-21-9] along [1-100], in 106.0 Å² and 256 atoms; the film is strained by +3.4% and −4.0% in the plane and +0.5% along its normal", "values": {"electron_barrier_eV": 1.46, "hole_barrier_eV": 3.41, "work_of_separation_J_per_m2": 1.99, "shortest_distance_across_A": 1.72, "interface_dipole_eV": 0.05}, "standard_errors": {}, "definitions": {"electron_barrier_eV": "The substrate's conduction edge less the Fermi level.", "hole_barrier_eV": "The Fermi level less the substrate's valence edge.", "work_of_separation_J_per_m2": "The energy to part the interface into two relaxed slabs, with the film still strained.", "shortest_distance_across_A": "The shortest distance between an atom of the substrate and one of the film.", "interface_dipole_eV": "How far joining raises the film's levels against the substrate's, from where a common vacuum level puts them."}, "search": ["the learned potential PET-MAD, with D3's dispersion, relaxed 32 placings, and has a work of separation of 1.55 J/m² for this one", "BaSb₂O₆ ends, before relaxing and in one cell of its face, in O₂, O at 0.4 Å, BaSb₂ at 1.0 Å, O at 1.6 Å", "WN ends, before relaxing and in one cell of its face, in N, W at 0.8 Å, N at 2.5 Å"], "other_endings": [], "bonding": "shortest distance across 1.72 Å (W–O, the film's atom first); contacts within 1.17 times their covalent radii and 0.7 Å of both atoms' shortest: W–O 4.7 per nm² at 1.72–1.76 Å", "structure": {"cell_A": [[0.0, 9.203, 0.0], [-11.517, 0.0, 0.0], [0.0, 0.0, 44.8]], "symbols": "O O O Ba Sb Sb O O O O O O Ba Sb Sb O O O O O O Ba Sb Sb O O O O O O Ba Sb Sb O O O O O O Ba Sb Sb O O O O O O Ba Sb Sb O O O O O O Ba Sb Sb O O O O O O Ba Sb Sb O O O O O O Ba Sb Sb O O O O O O Ba Sb Sb O O O O O O Ba Sb Sb O O O O O O Ba Sb Sb O O O O O O Ba Sb Sb O O O O O O Ba Sb Sb O O O W N W N W N W N W N W N W N W N W N W N W N W N W N W N W N W N W N W N W N W N W N W N W N W N W N W N W N W N W N W N W N W N W N W N W N W N W N W N W N W N W N W N W N W N W N W N W N W N W N W N W N W N W N W N W N W N W N W N W N W N W N W N W N W N W N", "substrate_atoms": 126, "positions_from_the_learned_potential_A": [[-1.78, 1.76, 7.07], [-1.79, 7.44, 7.07], [-1.23, 4.6, 7.89], [-5.9, 9.2, 8.1], [-2.46, 6.14, 8.2], [-2.46, 3.06, 8.2], [-3.75, 4.6, 8.27], [-3.89, 7.27, 9.14], [-3.89, 1.93, 9.14], [-1.61, 6.41, 9.94], [-1.61, 2.8, 9.95], [-1.76, 0.0, 10.19], [-5.57, 4.6, 10.62], [-2.88, 1.54, 10.83], [-2.88, 7.66, 10.83], [-4.04, 9.2, 11.36], [-4.0, 2.83, 11.85], [-4.0, 6.38, 11.85], [-1.76, 1.77, 12.47], [-1.76, 7.43, 12.47], [-1.76, 4.6, 12.88], [-5.76, 9.2, 13.49], [-2.88, 6.14, 13.49], [-2.88, 3.07, 13.49], [-4.0, 4.6, 14.11], [-4.0, 7.43, 14.51], [-4.0, 1.77, 14.51], [-1.76, 6.37, 15.13], [-1.76, 2.83, 15.13], [-1.76, 9.2, 15.53], [-5.76, 4.6, 16.15], [-2.88, 1.53, 16.15], [-2.88, 7.67, 16.15], [-4.0, 9.2, 16.76], [-4.0, 2.83, 17.17], [-4.0, 6.37, 17.17], [-1.76, 1.77, 17.78], [-1.76, 7.43, 17.78], [-1.76, 4.6, 18.19], [-5.76, 9.2, 18.81], [-2.88, 6.14, 18.81], [-2.88, 3.07, 18.81], [-4.0, 4.6, 19.42], [-4.03, 7.38, 19.89], [-4.02, 1.77, 19.84], [-1.76, 6.33, 20.46], [-1.76, 2.83, 20.44], [-1.77, 9.16, 20.81], [-5.74, 4.57, 21.65], [-2.88, 1.51, 21.42], [-2.86, 7.63, 21.47], [-3.98, 9.17, 22.07], [-4.0, 2.65, 22.62], [-3.94, 6.49, 22.75], [-1.61, 1.76, 22.96], [-1.57, 7.45, 23.01], [-2.0, 4.56, 23.34], [-5.82, 9.13, 23.89], [-2.61, 6.24, 24.24], [-2.7, 2.9, 24.15], [-4.51, 6.74, 25.64], [-3.41, 0.26, 25.05], [-5.22, 3.87, 25.04], [-7.54, 1.76, 7.07], [-7.55, 7.44, 7.07], [-6.99, 4.6, 7.89], [-0.14, 9.2, 8.1], [-8.22, 6.14, 8.2], [-8.22, 3.06, 8.2], [-9.51, 4.6, 8.27], [-9.65, 7.27, 9.14], [-9.65, 1.93, 9.14], [-7.37, 6.41, 9.94], [-7.37, 2.8, 9.95], [-7.52, 0.0, 10.19], [-11.33, 4.6, 10.62], [-8.64, 1.54, 10.83], [-8.64, 7.66, 10.83], [-9.8, 9.2, 11.36], [-9.76, 2.83, 11.85], [-9.76, 6.38, 11.85], [-7.52, 1.77, 12.47], [-7.52, 7.43, 12.47], [-7.52, 4.6, 12.88], [0.0, 9.2, 13.49], [-8.64, 6.14, 13.49], [-8.64, 3.07, 13.49], [-9.76, 4.6, 14.11], [-9.76, 7.43, 14.51], [-9.76, 1.77, 14.51], [-7.52, 6.37, 15.13], [-7.52, 2.83, 15.13], [-7.52, 9.2, 15.53], [0.0, 4.6, 16.15], [-8.64, 1.53, 16.15], [-8.64, 7.67, 16.15], [-9.76, 9.2, 16.76], [-9.76, 2.83, 17.17], [-9.76, 6.37, 17.17], [-7.52, 1.77, 17.78], [-7.52, 7.43, 17.78], [-7.52, 4.6, 18.19], [0.0, 9.2, 18.81], [-8.64, 6.14, 18.81], [-8.64, 3.07, 18.81], [-9.76, 4.6, 19.42], [-9.71, 7.49, 19.83], [-9.67, 1.74, 19.88], [-7.53, 6.33, 20.49], [-7.47, 2.88, 20.42], [-7.39, 9.19, 20.95], [-11.48, 4.56, 21.52], [-8.51, 1.59, 21.5], [-8.6, 7.69, 21.46], [-9.66, 0.06, 22.08], [-9.75, 2.77, 22.53], [-9.88, 6.58, 22.52], [-7.39, 1.86, 23.09], [-7.56, 7.4, 23.18], [-7.66, 4.64, 23.72], [-11.44, 0.03, 23.84], [-8.88, 6.17, 24.18], [-8.78, 3.07, 24.28], [-10.13, 4.73, 24.54], [-9.64, 7.84, 25.26], [-0.12, 2.43, 25.16], [-4.4, 6.64, 37.73], [-5.29, 8.41, 37.0], [-5.74, 6.99, 35.36], [-6.62, 8.77, 34.49], [-4.4, 6.64, 32.88], [-5.29, 8.41, 32.03], [-5.72, 6.99, 30.39], [-6.62, 8.75, 29.58], [-4.43, 6.65, 27.41], [-5.32, 8.64, 27.13], [-7.06, 7.34, 37.73], [-7.95, 9.12, 37.0], [-8.39, 7.7, 35.36], [-9.27, 0.27, 34.49], [-7.06, 7.35, 32.88], [-7.94, 9.12, 32.03], [-8.38, 7.72, 30.38], [-9.24, 0.38, 29.63], [-7.13, 7.37, 27.93], [-7.93, 9.16, 27.19], [-6.17, 0.97, 37.73], [-7.06, 2.75, 37.0], [-7.51, 1.33, 35.36], [-8.39, 3.11, 34.49], [-6.17, 0.98, 32.88], [-7.06, 2.75, 32.03], [-7.49, 1.34, 30.41], [-8.37, 3.12, 29.6], [-6.16, 1.05, 27.98], [-7.04, 2.77, 27.17], [-5.29, 3.81, 37.73], [-6.18, 5.58, 37.0], [-6.62, 4.16, 35.36], [-7.5, 5.94, 34.49], [-5.29, 3.81, 32.88], [-6.17, 5.58, 32.03], [-6.6, 4.19, 30.4], [-7.5, 5.96, 29.59], [-5.27, 3.88, 26.75], [-6.29, 5.54, 27.19], [-9.72, 8.05, 37.73], [-10.6, 0.62, 37.0], [-11.05, 8.41, 35.36], [-0.41, 0.98, 34.49], [-9.72, 8.06, 32.88], [-10.6, 0.62, 32.03], [-11.04, 8.39, 30.41], [-0.46, 0.85, 29.65], [-9.68, 7.99, 27.1], [-10.59, 0.68, 27.14], [-8.83, 1.68, 37.73], [-9.72, 3.45, 37.0], [-10.17, 2.03, 35.36], [-11.04, 3.81, 34.49], [-8.83, 1.68, 32.88], [-9.72, 3.46, 32.03], [-10.15, 2.05, 30.43], [-11.01, 3.87, 29.66], [-8.87, 1.67, 27.98], [-9.72, 3.43, 27.23], [-7.95, 4.51, 37.73], [-8.83, 6.28, 37.0], [-9.28, 4.87, 35.36], [-10.16, 6.64, 34.49], [-7.95, 4.52, 32.88], [-8.83, 6.29, 32.03], [-9.27, 4.87, 30.42], [-10.19, 6.56, 29.64], [-7.92, 4.47, 27.94], [-8.82, 6.12, 27.13], [-0.86, 8.76, 37.73], [-1.75, 1.33, 37.0], [-2.19, 9.11, 35.36], [-3.07, 1.69, 34.49], [-0.86, 8.76, 32.88], [-1.74, 1.33, 32.03], [-2.2, 9.1, 30.41], [-3.02, 1.79, 29.64], [-0.78, 8.78, 28.0], [-1.76, 1.29, 27.19], [-11.49, 2.39, 37.73], [-0.86, 4.16, 37.0], [-1.31, 2.74, 35.36], [-2.19, 4.52, 34.49], [-11.49, 2.39, 32.88], [-0.86, 4.16, 32.03], [-1.3, 2.74, 30.4], [-2.2, 4.48, 29.59], [-0.03, 2.48, 26.88], [-0.85, 4.28, 27.21], [-10.6, 5.22, 37.73], [-11.49, 6.99, 37.0], [-0.42, 5.57, 35.36], [-1.3, 7.35, 34.49], [-10.6, 5.22, 32.88], [-11.49, 7.0, 32.03], [-0.42, 5.58, 30.41], [-1.3, 7.37, 29.6], [-10.59, 5.21, 28.0], [-0.01, 6.91, 27.19], [-3.52, 0.27, 37.73], [-4.4, 2.04, 37.0], [-4.85, 0.62, 35.36], [-5.73, 2.4, 34.49], [-3.52, 0.27, 32.88], [-4.4, 2.04, 32.03], [-4.84, 0.6, 30.41], [-5.75, 2.32, 29.64], [-3.48, 0.2, 26.79], [-4.4, 2.04, 27.21], [-2.63, 3.1, 37.73], [-3.52, 4.87, 37.0], [-3.97, 3.45, 35.36], [-4.84, 5.23, 34.49], [-2.63, 3.1, 32.88], [-3.52, 4.87, 32.03], [-3.95, 3.48, 30.42], [-4.82, 5.28, 29.62], [-2.6, 3.05, 27.99], [-3.46, 4.76, 27.14], [-1.74, 5.93, 37.73], [-2.63, 7.7, 37.0], [-3.08, 6.28, 35.36], [-3.96, 8.06, 34.49], [-1.74, 5.93, 32.88], [-2.63, 7.7, 32.03], [-3.08, 6.28, 30.38], [-3.98, 7.99, 29.62], [-1.77, 5.96, 27.84], [-2.51, 7.75, 27.15]], "relaxed_positions_A": [[-1.78, 1.76, 7.07], [-1.79, 7.44, 7.07], [-1.23, 4.6, 7.89], [-5.9, 9.2, 8.1], [-2.46, 6.14, 8.2], [-2.46, 3.06, 8.2], [-3.75, 4.6, 8.27], [-3.89, 7.27, 9.14], [-3.89, 1.93, 9.14], [-1.61, 6.41, 9.94], [-1.61, 2.8, 9.95], [-1.76, 0.0, 10.19], [-5.57, 4.6, 10.62], [-2.88, 1.54, 10.83], [-2.88, 7.66, 10.83], [-4.04, 9.2, 11.36], [-4.0, 2.83, 11.85], [-4.0, 6.38, 11.85], [-1.76, 1.77, 12.47], [-1.76, 7.43, 12.47], [-1.76, 4.6, 12.88], [-5.76, 9.2, 13.49], [-2.88, 6.14, 13.49], [-2.88, 3.07, 13.49], [-4.0, 4.6, 14.11], [-4.0, 7.43, 14.51], [-4.0, 1.77, 14.51], [-1.76, 6.37, 15.13], [-1.76, 2.83, 15.13], [-1.76, 9.2, 15.53], [-5.76, 4.6, 16.15], [-2.88, 1.53, 16.15], [-2.88, 7.67, 16.15], [-4.0, 9.2, 16.76], [-4.0, 2.83, 17.17], [-4.0, 6.37, 17.17], [-1.76, 1.77, 17.78], [-1.76, 7.43, 17.78], [-1.76, 4.6, 18.19], [-5.76, 9.2, 18.81], [-2.88, 6.14, 18.81], [-2.88, 3.07, 18.81], [-4.0, 4.6, 19.42], [-3.98, 7.43, 19.88], [-4.0, 1.77, 19.84], [-1.75, 6.36, 20.46], [-1.77, 2.88, 20.45], [-1.7, 9.25, 20.92], [-5.8, 4.68, 21.64], [-2.88, 1.59, 21.45], [-2.82, 7.68, 21.47], [-3.92, 9.23, 22.1], [-4.04, 2.76, 22.62], [-3.96, 6.6, 22.75], [-1.68, 1.94, 23.01], [-1.55, 7.45, 23.03], [-2.05, 4.68, 23.52], [-5.8, 9.06, 23.91], [-2.68, 6.4, 24.27], [-2.84, 3.0, 24.19], [-4.95, 6.89, 25.77], [-3.33, 0.29, 25.2], [-5.33, 3.83, 25.3], [-7.54, 1.76, 7.07], [-7.55, 7.44, 7.07], [-6.99, 4.6, 7.89], [-0.14, 9.2, 8.1], [-8.22, 6.14, 8.2], [-8.22, 3.06, 8.2], [-9.51, 4.6, 8.27], [-9.65, 7.27, 9.14], [-9.65, 1.93, 9.14], [-7.37, 6.41, 9.94], [-7.37, 2.8, 9.95], [-7.52, 0.0, 10.19], [-11.33, 4.6, 10.62], [-8.64, 1.54, 10.83], [-8.64, 7.66, 10.83], [-9.8, 9.2, 11.36], [-9.76, 2.83, 11.85], [-9.76, 6.38, 11.85], [-7.52, 1.77, 12.47], [-7.52, 7.43, 12.47], [-7.52, 4.6, 12.88], [0.0, 9.2, 13.49], [-8.64, 6.14, 13.49], [-8.64, 3.07, 13.49], [-9.76, 4.6, 14.11], [-9.76, 7.43, 14.51], [-9.76, 1.77, 14.51], [-7.52, 6.37, 15.13], [-7.52, 2.83, 15.13], [-7.52, 9.2, 15.53], [0.0, 4.6, 16.15], [-8.64, 1.53, 16.15], [-8.64, 7.67, 16.15], [-9.76, 9.2, 16.76], [-9.76, 2.83, 17.17], [-9.76, 6.37, 17.17], [-7.52, 1.77, 17.78], [-7.52, 7.43, 17.78], [-7.52, 4.6, 18.19], [0.0, 9.2, 18.81], [-8.64, 6.14, 18.81], [-8.64, 3.07, 18.81], [-9.76, 4.6, 19.42], [-9.68, 7.45, 19.85], [-9.67, 1.73, 19.84], [-7.44, 6.32, 20.36], [-7.47, 2.89, 20.43], [-7.37, 9.19, 20.82], [-11.39, 4.62, 21.7], [-8.47, 1.52, 21.45], [-8.46, 7.62, 21.45], [-9.54, -0.04, 22.05], [-9.78, 2.6, 22.53], [-9.66, 6.48, 22.52], [-7.38, 1.74, 23.05], [-7.22, 7.25, 22.91], [-7.59, 4.47, 23.58], [-11.44, 0.23, 23.55], [-8.63, 6.06, 24.22], [-8.76, 2.99, 24.24], [-10.02, 4.6, 24.42], [-10.26, 8.1, 25.41], [-0.12, 2.45, 25.31], [-4.57, 6.69, 38.06], [-5.46, 8.46, 37.34], [-5.91, 7.04, 35.69], [-6.79, 8.82, 34.83], [-4.57, 6.69, 33.21], [-5.46, 8.46, 32.36], [-5.87, 7.07, 30.69], [-6.71, 8.88, 29.89], [-4.87, 6.87, 27.52], [-5.17, 8.91, 27.41], [-7.23, 7.4, 38.06], [-8.12, 9.17, 37.34], [-8.56, 7.75, 35.69], [-9.44, 0.32, 34.83], [-7.23, 7.4, 33.21], [-8.12, 9.17, 32.36], [-8.5, 7.76, 30.71], [-9.35, 0.43, 29.96], [-7.47, 7.32, 28.29], [-8.23, 8.97, 27.57], [-6.34, 1.02, 38.06], [-7.23, 2.8, 37.34], [-7.68, 1.38, 35.69], [-8.56, 3.16, 34.83], [-6.34, 1.03, 33.21], [-7.23, 2.8, 32.36], [-7.63, 1.4, 30.73], [-8.55, 3.16, 29.92], [-6.23, 1.12, 28.35], [-7.17, 2.8, 27.53], [-5.46, 3.86, 38.06], [-6.35, 5.63, 37.34], [-6.79, 4.21, 35.69], [-7.67, 5.99, 34.83], [-5.46, 3.86, 33.21], [-6.34, 5.63, 32.36], [-6.78, 4.22, 30.72], [-7.78, 5.87, 29.92], [-5.35, 3.85, 27.02], [-6.47, 5.52, 27.54], [-9.89, 8.1, 38.06], [-10.77, 0.67, 37.34], [-11.22, 8.46, 35.69], [-0.58, 1.03, 34.83], [-9.89, 8.11, 33.21], [-10.77, 0.67, 32.36], [-11.18, 8.46, 30.75], [-0.6, 0.94, 29.97], [-10.19, 8.08, 27.14], [-10.72, 0.79, 27.59], [-9.0, 1.73, 38.06], [-9.89, 3.5, 37.34], [-10.34, 2.08, 35.69], [-11.21, 3.86, 34.83], [-9.0, 1.73, 33.21], [-9.89, 3.51, 32.36], [-10.3, 2.1, 30.72], [-11.21, 3.92, 29.96], [-8.96, 1.68, 28.3], [-9.86, 3.5, 27.55], [-8.12, 4.56, 38.06], [-9.0, 6.34, 37.34], [-9.45, 4.92, 35.69], [-10.33, 6.7, 34.83], [-8.12, 4.57, 33.21], [-9.0, 6.34, 32.36], [-9.48, 4.91, 30.76], [-10.42, 6.57, 29.97], [-8.12, 4.5, 28.24], [-9.12, 6.28, 27.55], [-1.03, 8.81, 38.06], [-1.92, 1.38, 37.34], [-2.36, 9.16, 35.69], [-3.24, 1.74, 34.83], [-1.03, 8.81, 33.21], [-1.91, 1.38, 32.36], [-2.38, 9.2, 30.78], [-3.19, 1.83, 29.95], [-0.91, 8.86, 28.33], [-1.8, 1.5, 27.52], [-11.66, 2.44, 38.06], [-1.03, 4.21, 37.34], [-1.48, 2.79, 35.69], [-2.36, 4.57, 34.83], [-11.66, 2.44, 33.21], [-1.03, 4.21, 32.36], [-1.46, 2.79, 30.76], [-2.43, 4.46, 29.96], [-0.06, 2.58, 27.03], [-1.07, 4.2, 27.56], [-10.77, 5.27, 38.06], [-11.66, 7.04, 37.34], [-0.59, 5.62, 35.69], [-1.47, 7.4, 34.83], [-10.77, 5.27, 33.21], [-11.66, 7.05, 32.36], [-0.66, 5.65, 30.7], [-1.4, 7.59, 29.98], [-10.82, 5.25, 28.36], [-0.26, 6.89, 27.57], [-3.69, 0.32, 38.06], [-4.57, 2.09, 37.34], [-5.02, 0.67, 35.69], [-5.9, 2.45, 34.83], [-3.69, 0.32, 33.21], [-4.57, 2.09, 32.36], [-4.99, 0.68, 30.72], [-5.89, 2.43, 29.96], [-3.35, 0.33, 26.95], [-4.47, 2.14, 27.53], [-2.8, 3.15, 38.06], [-3.69, 4.92, 37.34], [-4.14, 3.5, 35.69], [-5.01, 5.28, 34.83], [-2.8, 3.15, 33.21], [-3.69, 4.92, 32.36], [-4.15, 3.52, 30.75], [-5.04, 5.3, 30.02], [-2.8, 3.14, 28.35], [-3.7, 4.87, 27.43], [-1.91, 5.98, 38.06], [-2.8, 7.75, 37.34], [-3.25, 6.33, 35.69], [-4.13, 8.11, 34.83], [-1.91, 5.98, 33.21], [-2.8, 7.75, 32.36], [-3.25, 6.34, 30.61], [-4.14, 8.09, 29.99], [-2.11, 5.99, 28.12], [-2.7, 7.8, 27.46]], "largest_force_eV_per_A": 0.073}, "notes_on_the_results": {"warnings": ["The joined cell has rearranged, moving an atom of O in BaSb₂O₆ by 2.7 Å and an atom of W in WN by 1.4 Å, and another search could end elsewhere.", "The crystals have begun to react or mix, and the values include that. These atoms have lost at least half of their shortest bonds to their own crystal, and are bonded to the other: 5 O of BaSb₂O₆ (from Sb to W)."]}, "run_times": ["structure search with the learned potential PET-MAD and D3 (256 atoms): 898 s on 16 vCPUs (AMD EPYC).", "r²SCAN+rVV10 potentials and edges of a bulk crystal in our DFT code (9 atoms): 5 s on 16 vCPUs (AMD EPYC).", "HSE06 band edges of a bulk crystal in our DFT code (9 atoms): 8 s on 16 vCPUs (AMD EPYC).", "r²SCAN+rVV10 relaxation of a slab in our DFT code, 3 runs (126 to 256 atoms): 117 to 1,849 s each on 16 vCPUs (AMD EPYC).", "r²SCAN+rVV10 single point of a slab in our DFT code (256 atoms): 696 s on 60 vCPUs (Intel Xeon).", "r²SCAN+rVV10 single point of a slab in our DFT code, 2 runs (126 to 130 atoms): 157 to 164 s each on 16 vCPUs (AMD EPYC)."]}